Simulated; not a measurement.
{"reaction": "Rh(C2H4)2Cp + HI → Rh(C2H4)2I + CpH", "what": "Protolysis in the gas: the I of HI takes the place of Cp on Rh, and that leaves with its H.", "abbreviations": {"CpH": "cyclopentadiene, C5H6", "Cp": "cyclopentadienyl, C5H5"}, "about": "One reaction of two uncharged molecules in the gas. The first is a precursor for atomic layer or chemical vapour deposition, a fragment of one or the product of its earlier exchanges, and the other a co-reactant, etchant, by-product or radical that it may meet. Such reactions run where doses overlap, and are only analogues of those on a surface. The reaction was listed by rule, so the same pair may react faster in another way, and its molecules may never have been made. Each is taken as a monomer, though some, such as BH3 and many of Al's, dimerise. Formulas show which atoms are joined, and no multiple bonds.", "method": {"program": "PySCF 2.15.1, in Gaussian basis sets with density fitting. Elements beyond Kr have scalar-relativistic core potentials, and lighter ones no relativity.", "search": "The learned potential OrbMol-v2 searched each molecule's shapes, conformers and spins. It sought the path from random guesses with the bonds half made, and by drawing the free molecules together, and followed each saddle down on both sides. Isomers of one complex are taken to interconvert freely.", "structures": "The lowest few forms of each molecule and the lowest path's saddles were relaxed in ωB97X-D3(BJ), in def2-TZVP with def2-SVP on C and H. So were that path's intermediates, and the reactants' complex and the deepest one where the potential binds them by over 34 kJ/mol, in one whole spin. That functional also gave the harmonic vibrations (by finite differences), the dipoles, the Mayer bond orders and the Hirshfeld charges, whose free atoms are spherical, spin-restricted Hartree–Fock ones.", "energies": "Single points on those structures in def2-TZVPD, with no counterpoise correction. ωB97M-V is the main method, and each molecule has the spin that is lowest in it. Open shells are unrestricted, and so is a singlet saddle, pair's complex or molecule with a partly filled d shell, where ωB97X-D3(BJ) finds that lower. Those states were tested for stability only in that functional, from which the others start. The d⁰ molecules of Cr, Ru and Os were tested too, unless a doubt says otherwise, but are taken as open shells only where all four functionals prefer that by 8 kJ/mol or more, since exact exchange favours it. Other singlet molecules are restricted and untested. r²SCAN has no exact exchange, and usually puts barriers too low. Spin–orbit coupling is left out, but for the levels of free O, OH and halogen atoms, which are from separate first-order PBE0 runs in our DFT code.", "thermal_terms": "Ideal gases at 1 bar, of rigid rotors with unscaled harmonic vibrations, each in one conformer. The entropy of modes under about 100 cm⁻¹ is damped by Grimme's formula. All the methods share these terms.", "rates": "Transition-state theory from the free reactants over each saddle, with Eckart's tunnelling. That is in series with their meeting, as hard spheres 5 Å across, and with the products' parting, by detailed balance with such a meeting (or for a single product, with its falling apart at kT/h). They're forward rates, in the limit of high pressure, with any complex in a steady state. An error of 10 kJ/mol changes one eightfold at 300 °C. The shared entropies' error can be tenfold too, and isn't in the spread."}, "known_errors": ["Against measurements on small molecules, ωB97M-V missed three of our five marks. Its reaction enthalpies are off by 7 kJ/mol on average (8%) in 27 cases with no transition metal, which passed, and by 20 (24%) in 14 with one, which missed. Its 16 rates of abstraction are off threefold on average, which passed. Its 12 other rates are off twentyfold, and their changes between like cases by 106%, which missed. The worst are its only two of transition metals: Ti(NMe2)4 with NH3 is ten million times too slow, for no known reason, and Fe(CO)4 with H2, which changes spin, 20,000 times too fast. Its 20 activation energies are off by 7 kJ/mol (42%), which missed. In that order CCSD(T), which lacks that Ti case, is off by 6%, 16%, elevenfold, eightfold and 21%. Four more cases have no calculated rate. Nearly all the rates are of silanes and germanes, and none is of Mo, W, Ru, Rh or Ir, nor of an exchange between centres, a silylation, an addition to an oxo or a transfer of O.", "In 47 random cases with a rate, most of them small, a separate search from other random starts gave one over ten times higher in 1 (2%), by 300,000 times, and over ten times lower in 2.", "DFT refines only the potential's lowest saddle for a stage, unless that fails. "], "molecules": {"Rh(C2H4)2Cp": {"spin": "singlet", "reacting_bonds": ["Rh–C 2.20 Å, order 0.46; summed over that group's 5 donor atoms, 1.83"], "charges_e": ["Rh +0.37"], "dipole_D": 0.59, "symmetry_number": 1}, "HI": {"spin": "singlet", "reacting_bonds": ["H–I 1.61 Å, order 0.99"], "dipole_D": 0.51, "symmetry_number": 1}, "Rh(C2H4)2I": {"spin": "singlet", "reacting_bonds": ["Rh–I 2.56 Å, order 0.90"], "charges_e": ["Rh +0.33"], "dipole_D": 5.03, "symmetry_number": 1}, "CpH": {"spin": "singlet", "reacting_bonds": ["H–C 1.11 Å, order 0.92"], "dipole_D": 0.49, "symmetry_number": 2}}, "reaction_enthalpy_at_298_K_kJ_mol": {"ωB97M-V": 70.2, "PW6B95-D3(BJ)": 62.8, "PBE0-D3(BJ)": 61.6, "r²SCAN-D4": 65.9, "range": "8.6 kJ/mol, 13% of their mean size", "signs": "agree"}, "of_which_zero_point_kJ_mol": 8.5, "reaction_entropy_at_298_K_J_mol_K": 33.0, "ωB97M-V_reaction_free_energy_at_1_bar_kJ_mol": {"100 °C": 57.9, "200 °C": 54.8, "300 °C": 51.9, "400 °C": 49.1}, "paths": [{"whole_spin": "singlet", "tries": 256, "path": "The lowest found. A lower one may exist.", "stages": [{"imaginary_mode_cm-1": "340i", "enthalpy_over_the_free_reactants_at_298_K_kJ_mol": {"ωB97M-V": 70.8, "PW6B95-D3(BJ)": 61.2, "PBE0-D3(BJ)": 52.5, "r²SCAN-D4": 45.7, "range": "25.1 kJ/mol, 44% of their mean size", "signs": "agree"}, "of_which_zero_point_kJ_mol": 2.3, "entropy_at_298_K_J_mol_K": -153.8, "parting": ["Rh–C 2.20 Å, order 0.48; summed over that group's 5 donor atoms, 1.90", "H–I 2.20 Å, order 0.39"], "forming": ["Rh–I 3.88 Å, order 0.10", "H–C 1.28 Å, order 0.53"], "charge_on_the_first_reactants_atoms_e": 0.51, "structure_Å": "Rh 0.00 0.00 0.00; C -0.20 1.58 -1.41; H -1.25 1.73 -1.68; H 0.45 1.32 -2.25; C 0.31 2.12 -0.22; H 1.39 2.30 -0.12; H -0.32 2.70 0.45; C -1.83 0.44 1.03; H -2.02 1.52 1.05; H -1.79 -0.04 2.01; C -2.10 -0.30 -0.12; H -2.50 0.16 -1.03; H -2.27 -1.38 -0.06; C 0.51 -2.08 0.56; H -0.25 -2.86 0.70; C 1.04 -1.27 1.59; H 0.74 -1.29 2.63; C 2.00 -0.39 1.00; H 2.56 0.38 1.53; C 2.06 -0.66 -0.38; H 2.72 -0.16 -1.10; C 1.18 -1.80 -0.72; H 1.52 -2.60 -1.38; I -0.79 -1.51 -3.48; H 0.31 -1.43 -1.58"}], "lowest_complexes_found": [{"what": "the products' complex", "enthalpy_over_the_free_reactants_at_298_K_kJ_mol": {"ωB97M-V": -30.0, "PW6B95-D3(BJ)": -30.9, "PBE0-D3(BJ)": -33.9, "r²SCAN-D4": -30.7, "range": "3.9 kJ/mol, 12% of their mean size", "signs": "agree"}, "entropy_at_298_K_J_mol_K": -160.5, "parting": ["Rh–C 2.14 Å, order 0.71; summed over that group's 5 donor atoms, 2.40", "H–I 2.77 Å, order 0.00"], "forming": ["Rh–I 2.71 Å, order 0.79", "H–C 1.09 Å, order 0.95"], "charge_on_the_first_reactants_atoms_e": 0.3}]}], "rates": {"°C": [100, 200, 300, 400], "log10_rate_constant_cm3_per_molecule_and_s": {"ωB97M-V": [-24.4, -22.2, -20.7, -19.7], "PW6B95-D3(BJ)": [-23.1, -21.2, -19.9, -19.0], "PBE0-D3(BJ)": [-21.9, -20.2, -19.1, -18.3], "r²SCAN-D4": [-20.9, -19.4, -18.5, -17.8], "range": [3.5, 2.8, 2.2, 1.9]}, "ωB97M-V_log10_chance_per_collision": [-14.8, -12.6, -11.2, -10.2], "ωB97M-V_limited_at_300_°C_by": "a saddle", "ωB97M-V_tunnelling_factor_at_the_highest_saddle": [1.1, 1.0, 1.0, 1.0]}, "run_times": ["search over shapes, conformers and spins, with the learned potential OrbMol-v2, 4 runs (2 to 23 atoms): 7 to 139 s each on 4 vCPUs (AMD EPYC, Intel Xeon).", "ωB97X-D3(BJ) relaxations and vibrations, and single points in four functionals, in PySCF, 2 runs (14 to 23 atoms): 1,093 to 2,689 s each on 8 vCPUs (AMD EPYC, Intel Xeon).", "ωB97X-D3(BJ) relaxations and vibrations, and single points in four functionals, in PySCF, 2 runs (2 to 11 atoms): 11 to 154 s each on 4 vCPUs (AMD EPYC).", "search for a reaction's path, with the learned potential OrbMol-v2, 2 runs (25 atoms): 1,627 to 2,432 s each on 16 vCPUs (AMD EPYC).", "ωB97X-D3(BJ) saddle search and vibrations, and single points in four functionals, in PySCF (25 atoms): 2,799 s on 8 vCPUs (Intel Xeon).", "ωB97X-D3(BJ) relaxation of a complex, its vibrations, and single points in four functionals, in PySCF (25 atoms): 3,694 s on 8 vCPUs (Intel Xeon)."]}